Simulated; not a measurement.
{"series": "Pairs of Ti on a site of Hf with a defect on a site of Hf in polar Hf0.5Zr0.5O2 with its cations ordered, at the charge -1", "what_changes": "the partner", "about": "These values are gathered from the members' own records, and the series may have further members that aren't given here. A pair of members is compared in the methods that have both. The methods disagree on it if two put it in opposite orders, each by more than any stated margin, and it's otherwise too close to tell if one is within that margin. Signs are counted likewise. A percentage is null where the mean size is within the margin. Agreement between methods doesn't show that they're right.", "quantities": [{"quantity": "the relaxation volume with the Fermi level tied to the valence band's edge, in Å³", "methods_and_checks": ["Plane-wave PAW DFT, from supercells' stresses, with each method on its own lattice. Against measurements, and as a share of their mean size, HSE06 missed the volumes of 12 dopants in Si, Ge, GaAs and diamond by 20% on average, the pressure shifts of 16 levels in Si, Ge, GaAs and InP by 19%, and the traceless dipoles of 6 defects in Si and diamond by 26%, with every clear sign right. Most of those levels' shifts are largely the band's own. No other host was checked, and so no oxide or nitride."], "members": [{"member": "Al on a site of Hf", "HSE06": -4.6, "DD-r²SCAN": -5.1, "r²SCAN": -4.8}, {"member": "Ga on a site of Hf", "HSE06": -1.8, "DD-r²SCAN": -2.6, "r²SCAN": -2.4}, {"member": "La on a site of Hf", "HSE06": 11.5, "DD-r²SCAN": 11.4, "r²SCAN": 11.7}], "agreement": {"margin": 0.7, "all methods": {"on_each_member's_sign": {"agree": 3, "disagree": 0}, "on_each_pair's_order": {"agree": 3, "disagree": 0}}, "DD-r²SCAN against HSE06": {"on_each_member's_sign": {"agree": 3, "disagree": 0}, "on_each_pair's_order": {"agree": 3, "disagree": 0}, "mean_difference": -0.467, "mean_absolute_difference_as_percent_of_the_mean_size": 7.8, "mean_absolute_difference_in_changes_between_members_as_percent_of_their_mean_size": 4.3}, "r²SCAN against HSE06": {"on_each_member's_sign": {"agree": 3, "disagree": 0}, "on_each_pair's_order": {"agree": 3, "disagree": 0}, "mean_difference": -0.2, "mean_absolute_difference_as_percent_of_the_mean_size": 5.6, "mean_absolute_difference_in_changes_between_members_as_percent_of_their_mean_size": 5.0}}}]}